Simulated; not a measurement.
{"series": "Adsorption of the fluorocarbons on a free monolayer of WSe₂", "what_changes": "the carbon frame", "about": "These values are gathered from the members' own records, and the series may have further members that aren't given here. A pair of members is compared in the methods that have both. The methods disagree on it if two put it in opposite orders, each by more than any stated margin, and it's otherwise too close to tell if one is within that margin. Signs are counted likewise. A percentage is null where the mean size is within the margin. Agreement between methods doesn't show that they're right.", "quantities": [{"quantity": "adsorption energy, in eV", "methods_and_checks": ["Plane-wave PAW DFT, with one adsorbate in a periodic slab's cell. A learned potential proposed the poses, r²SCAN+rVV10 relaxed the best, and the other functionals took its lowest structure, which they relaxed again on metals and left as it was elsewhere, so another form may be lower in them. Each value is for the lowest structure found in which the adsorbate stays whole, counted from the clean slab and the free adsorbate, and is negative for binding. A member that reacted in every start, or in effect in its lowest structure, is missing. Reactions weren't searched for and no barrier was calculated, so a member with no remark on a lower product may be only metastable too. Members can also differ in their cell, as each one's coverage shows, and unlike surfaces in their slab's thickness and in how fully they're ended."], "members": [{"member": "CF4", "note": "0.7 per nm²; no bond to the surface; its class is unchecked against measurements", "r²SCAN+rVV10": -0.18, "rev-vdW-DF2": -0.14, "RPBE-D3": -0.13, "HSE06-D3": -0.18, "ωB97M-V": -0.19}, {"member": "C4F6", "note": "0.7 per nm²; no bond to the surface; its class is unchecked against measurements", "r²SCAN+rVV10": -0.41, "rev-vdW-DF2": -0.33, "RPBE-D3": -0.35, "HSE06-D3": -0.48, "ωB97M-V": -0.45}, {"member": "C4F8", "note": "0.7 per nm²; no bond to the surface; its class is unchecked against measurements", "r²SCAN+rVV10": -0.34, "rev-vdW-DF2": -0.27, "RPBE-D3": -0.26, "HSE06-D3": -0.36, "ωB97M-V": -0.38}], "agreement": {"margin": 0.05, "all methods": {"on_each_member's_sign": {"agree": 3, "disagree": 0}, "on_each_pair's_order": {"agree": 3, "disagree": 0}}, "rev-vdW-DF2 against r²SCAN+rVV10": {"on_each_member's_sign": {"agree": 3, "disagree": 0}, "on_each_pair's_order": {"agree": 3, "disagree": 0}, "mean_difference": 0.0633, "mean_absolute_difference_as_percent_of_the_mean_size": 20.4, "mean_absolute_difference_in_changes_between_members_as_percent_of_their_mean_size": 17.4}, "RPBE-D3 against r²SCAN+rVV10": {"on_each_member's_sign": {"agree": 3, "disagree": 0}, "on_each_pair's_order": {"agree": 3, "disagree": 0}, "mean_difference": 0.0633, "mean_absolute_difference_as_percent_of_the_mean_size": 20.4, "mean_absolute_difference_in_changes_between_members_as_percent_of_their_mean_size": 13.0}, "HSE06-D3 against r²SCAN+rVV10": {"on_each_member's_sign": {"agree": 3, "disagree": 0}, "on_each_pair's_order": {"agree": 3, "disagree": 0}, "mean_difference": -0.03, "mean_absolute_difference_as_percent_of_the_mean_size": 9.7, "mean_absolute_difference_in_changes_between_members_as_percent_of_their_mean_size": 30.4}, "ωB97M-V against r²SCAN+rVV10": {"on_each_member's_sign": {"agree": 3, "disagree": 0}, "on_each_pair's_order": {"agree": 3, "disagree": 0}, "mean_difference": -0.03, "mean_absolute_difference_as_percent_of_the_mean_size": 9.7, "mean_absolute_difference_in_changes_between_members_as_percent_of_their_mean_size": 13.0}}}]}